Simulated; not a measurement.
{"property": "nucleation of a metal on a surface: a small cluster, flat against heaped", "metal": "Cu", "atoms": 4, "substrate": "bare monoclinic ZrO₂(-111)", "series": ["Cu clusters on bare monoclinic ZrO₂(-111), by the number of atoms", "Clusters of 4 atoms on bare monoclinic ZrO₂(-111), by the metal", "Clusters of 4 Cu atoms, by the substrate"], "slab": "The slab was cut from the bulk crystal, with 3 trilayers, of which the lowest is held. Its back is bare and relaxed. Its cell has 108 atoms.", "method": "Plane-wave PAW DFT, with a dipole correction, a 2×2 k-mesh and 0.03 eV of Gaussian smearing, from which the energies are extrapolated to none. r²SCAN+rVV10 (cutoff 570 eV) chose the structures. PBEsol (510 eV) and rev-vdW-DF2 (510 eV) relaxed those again wherever they give a value, with no wider search. All are on r²SCAN+rVV10's lattice. HSE06+D3(BJ) (510 eV) gives single points on r²SCAN+rVV10's structures. In the DFT code each final energy had a search for lower electronic states with collinear spins, which doesn't try every magnetic order. There is no spin–orbit, zero-point or thermal term, and no vibrations were calculated. The free atom is in each method's lowest state, which needn't be the real atom's.", "search": "The learned potentials PET-MAD-S v1.6.0 and PET-OMat-S v1.0.0 (with D3) and a third one relaxed 490 random, grown and altered starts, and any that split or came within 4.3 Å of its periodic image was dropped. r²SCAN+rVV10 at 450 eV on a 1×1 k-mesh shifted off Γ began to relax 22 of their low structures, and went on with 8, of which 3 had the full settings. A potential also chose some of the relaxations' steps, but every structure here ends on DFT's own forces (at most 0.06 eV/Å, or 0.08 in the other relaxed methods).", "definitions": "A cluster is heaped if an atom sits on top of others, or stands over 1.2 Å above one and clearly further from the slab, so an upright one counts. Any other is called flat, and can be tilted, puckered or even three-dimensional. Either may be a saddle. One under which a bond of the slab has parted counts apart, as reacted. Reactions, alloying and defects weren't searched for. But for their difference, the energies are of the lower of flat and heaped, and a positive binding is a gain.", "known_errors": "This method missed our own marks against measurements. In r²SCAN+rVV10, dimers' binding on metals had a median error of 47% (0.09 eV; always guessing the measured median gives 34%), too strong in 6 of 14, with the right sign in 10 of 11 changes over 0.1 eV. Lone atoms' binding, nearly all on metals, had a median error of 26% (0.53 eV; always guessing the measured median gives 15%), too strong in 21 of 26, with the right sign in 48 of 62 changes over 0.1 eV. Whether the flat cluster of six is the lower gave the observed wetting in 50 of 59 pairs, and wrongly said 'wets' in 9 and 'does not wet' in 0, while guessing that metals alone are wetted gets 50. No nitride, silica or passivated face was among these. A search of twice the effort from another seed, on 25 random pairs of this sort, ended over 0.1 eV lower for 8 of 129 structures and as much higher for 1 (by at most 1.2 eV, or 11% of that one's binding against free atoms). It found 6 forms that the first hadn't, and missed 3. With a denser mesh (and a metal one layer thicker) or a wider sheet, the binding per atom of 12 clusters of four against free atoms moved by at most 0.09 eV (2%). Heaped less flat moved by at most 0.11 eV (10% of its mean size), but for one case whose new search missed the lowest heap, by 2.0 eV.", "energies_eV": {"heaped less flat, for the whole cluster (positive if flat is lower)": {"r²SCAN+rVV10": 0.59, "PBEsol": 0.56, "rev-vdW-DF2": 0.3, "HSE06+D3(BJ)": 0.34}, "binding per atom, against lone adatoms": {"r²SCAN+rVV10": 1.11, "PBEsol": 1.24, "rev-vdW-DF2": 1.11, "HSE06+D3(BJ)": 1.03}, "binding of the last atom, against a lone adatom": {"r²SCAN+rVV10": 1.88, "PBEsol": 2.0, "rev-vdW-DF2": 1.8}, "energy per atom over the bulk metal": {"r²SCAN+rVV10": 1.39, "PBEsol": 1.39, "rev-vdW-DF2": 1.24}, "binding per atom, against free atoms": {"r²SCAN+rVV10": 2.74, "PBEsol": 2.68, "rev-vdW-DF2": 2.36, "HSE06+D3(BJ)": 2.3}, "binding against two clusters, of 2 and 2 atoms": {"r²SCAN+rVV10": 1.1, "PBEsol": 1.08, "rev-vdW-DF2": 0.82, "HSE06+D3(BJ)": 0.89}}, "agreement_on_the_sign": {"heaped less flat, for the whole cluster (positive if flat is lower)": "all 4 methods agree", "binding per atom, against lone adatoms": "all 4 methods agree"}, "structures_in_r²SCAN+rVV10": {"surface_cell_ang": [[11.97, 0.0], [-4.98, 11.11]], "flat": {"shape": "planar", "raised_atoms": 0, "distances_between_neighbours_ang": [2.25, 2.25, 2.33, 2.35], "each_atom's_nearest_in_the_slab_ang": ["Zr 2.84, O 2.86", "O 1.92", "O 1.86", "O 1.92"], "heights_over_the_clean_slab's_highest_atom_but_H_ang": [1.34, 1.08, 1.11, 0.79], "largest_move_of_a_slab_atom_but_H_ang": 0.57, "bader_charge_e": 0.18, "atoms'_Hirshfeld_moments_muB": [0.0, 0.0, 0.0, 0.0], "moment_of_the_cell_muB": 0.0, "highest_filled_and_lowest_empty_level_on_the_mesh_from_the_vacuum_eV": [-4.84, -3.16], "binding_within_the_cluster_lifted_off_and_frozen_eV": 6.24, "binding_of_that_frozen_cluster_to_the_slab_eV": 4.73, "distance_to_its_periodic_image_ang": 7.9, "atoms_from_its_middle_ang": ["Cu -0.47 0.30 0.26", "Cu 1.61 -0.71 0.00", "Cu -0.22 -2.02 0.03", "Cu -0.92 2.44 -0.29"], "nearest_slab_atoms_ang": ["O -1.24 -3.16 -1.04", "O 2.59 -0.43 -1.62", "O -0.58 4.15 -1.08", "O -0.74 1.83 -2.79", "Zr 0.43 0.00 -2.41", "O -1.50 -0.59 -2.26", "O -3.28 3.34 -1.63", "Zr -2.67 1.22 -2.21", "Zr 0.60 3.41 -2.61", "Zr 3.00 -2.51 -2.23", "O 0.95 -2.00 -3.00", "Zr -0.09 -3.98 -2.57", "O 1.76 -4.08 -1.56", "Zr -2.80 -2.24 -2.02"]}, "heaped": {"shape": "planar", "raised_atoms": 1, "distances_between_neighbours_ang": [2.24, 2.28, 2.33, 2.44], "each_atom's_nearest_in_the_slab_ang": ["O 1.87", "Zr 2.83, O 3.18, O 3.18", "O 1.91", "O 3.61"], "heights_over_the_clean_slab's_highest_atom_but_H_ang": [1.33, 1.47, 0.84, 2.78], "largest_move_of_a_slab_atom_but_H_ang": 0.43, "bader_charge_e": 0.17, "atoms'_Hirshfeld_moments_muB": [0.0, 0.0, 0.0, 0.0], "moment_of_the_cell_muB": 0.0, "highest_filled_and_lowest_empty_level_on_the_mesh_from_the_vacuum_eV": [-4.8, -2.86], "binding_within_the_cluster_lifted_off_and_frozen_eV": 6.24, "binding_of_that_frozen_cluster_to_the_slab_eV": 4.14, "distance_to_its_periodic_image_ang": 8.7, "atoms_from_its_middle_ang": ["Cu -0.28 1.95 -0.27", "Cu -0.04 -0.47 -0.13", "Cu -0.84 -2.51 -0.77", "Cu 1.17 1.03 1.17"], "nearest_slab_atoms_ang": ["O -0.98 3.13 -1.55", "O -1.61 -4.08 -1.56", "O -1.99 -1.68 -2.93", "Zr 0.04 -1.10 -2.89", "Zr 0.16 2.34 -3.12", "O 2.01 2.34 -2.09", "O -1.15 0.72 -2.87", "Zr -3.23 -3.29 -2.56", "O 0.46 -3.10 -3.54", "O 2.08 -1.54 -2.26"]}}, "states_in_HSE06+D3(BJ)": {"flat": {"moment_of_the_cell_muB": 0.0, "highest_filled_and_lowest_empty_level_on_the_mesh_from_the_vacuum_eV": [-4.82, -2.77]}, "heaped": {"moment_of_the_cell_muB": 0.0, "highest_filled_and_lowest_empty_level_on_the_mesh_from_the_vacuum_eV": [-4.87, -2.48]}, "clean slab": {"band_edges_from_the_vacuum_on_a_2x2_mesh_through_Gamma_eV": [-7.54, -2.34]}, "D3's_part_of_heaped_less_flat_which_can_jump_with_coordination_eV": 0.26}, "lone_adatom": {"binding_against_the_free_atom_eV": {"r²SCAN+rVV10": 1.63, "PBEsol": 1.44, "rev-vdW-DF2": 1.24, "HSE06+D3(BJ)": 1.27}, "in_r²SCAN+rVV10": {"each_atom's_nearest_in_the_slab_ang": ["O 1.88"], "heights_over_the_clean_slab's_highest_atom_but_H_ang": [0.86], "largest_move_of_a_slab_atom_but_H_ang": 0.34, "bader_charge_e": 0.1, "atoms'_Hirshfeld_moments_muB": [0.6], "moment_of_the_cell_muB": 1.0, "highest_filled_and_lowest_empty_level_on_the_mesh_from_the_vacuum_eV": [-4.63, -3.19]}}, "free_atom's_unpaired_electrons": {"r²SCAN+rVV10": 1.0, "PBEsol": 1.0, "rev-vdW-DF2": 1.0, "HSE06+D3(BJ)": 1.0}, "bulk_metal_cohesive_energy_eV": {"r²SCAN+rVV10": 4.14, "PBEsol": 4.08, "rev-vdW-DF2": 3.6}, "clean_slab_in_r²SCAN+rVV10": {"band_edges_from_the_vacuum_on_a_2x2_mesh_through_Gamma_eV": [-6.85, -2.73]}, "other_runs": "Those of the lone adatom, the clean slab and the other references are in this pair's record of two atoms, and each smaller cluster's in its own.", "run_times": ["relaxations with a learned potential, and not DFT, 5 runs (112 atoms): 2 to 21 s each on one shared H100.", "search for a cluster's structures on the learned potential PET-MAD-S v1.6.0 (112 atoms): 1,158 s on 8 vCPUs (AMD EPYC).", "search for a cluster's structures on the learned potential PET-OMat-S v1.0.0 (112 atoms): 418 s on 8 vCPUs (Intel Xeon).", "r²SCAN+rVV10 points of a first look at a cluster, in the DFT code, 9 runs (112 atoms): 159 to 391 s each on 8 vCPUs (AMD EPYC, AMD EPYC 9755, Intel Xeon).", "r²SCAN+rVV10 points of a first look at a cluster (first steps chosen on PET-OMat-S v1.0.0, corrected to them), in the DFT code, 6 runs (112 atoms): 200 to 538 s each on 8 vCPUs (AMD EPYC, AMD EPYC 9755, Intel Xeon).", "r²SCAN+rVV10 points of a first look at a cluster (first steps chosen on PET-MAD-S v1.6.0, corrected to them), in the DFT code, 7 runs (112 atoms): 169 to 379 s each on 8 vCPUs (AMD EPYC, AMD EPYC 9755).", "r²SCAN+rVV10 points that relax a cluster, in the DFT code, 3 runs (112 atoms): 173 to 239 s each on 8 vCPUs (AMD EPYC, AMD EPYC 9755).", "r²SCAN+rVV10 points that relax a cluster (first steps chosen on PET-MAD-S v1.6.0, corrected to them), in the DFT code, 4 runs (112 atoms): 109 to 342 s each on 8 vCPUs (AMD EPYC, AMD EPYC 9755, Intel Xeon).", "r²SCAN+rVV10 points that relax a cluster (first steps chosen on PET-OMat-S v1.0.0, corrected to them), in the DFT code (112 atoms): 110 s on 8 vCPUs (AMD EPYC).", "r²SCAN+rVV10 points that relax a cluster, with the search for lower states, in the DFT code, 2 runs (112 atoms): 934 to 1,966 s each on 16 vCPUs (Intel Xeon 6975P-C).", "r²SCAN+rVV10 points that relax a cluster, with the search for lower states (first steps chosen on PET-OMat-S v1.0.0, corrected to them), in the DFT code (112 atoms): 626 s on 16 vCPUs (AMD EPYC).", "PBEsol points that relax a cluster, with the search for lower states, in the DFT code (112 atoms): 165 s on 16 vCPUs (AMD EPYC).", "rev-vdW-DF2 points that relax a cluster, with the search for lower states, in the DFT code (112 atoms): 466 s on 16 vCPUs (Intel Xeon).", "HSE06+D3(BJ) single point of a cluster on its slab, with the search for lower states, in the DFT code, 2 runs (112 atoms): 75 to 82 s each on one H100.", "r²SCAN+rVV10 single points of a cluster lifted off its slab, with the search for lower states, in the DFT code, 2 runs (4 atoms): 60 to 88 s each on 8 vCPUs (AMD EPYC).", "PBEsol points that relax a cluster, with the search for lower states (first steps chosen on PET-OMat-S v1.0.0, corrected to them), in the DFT code (112 atoms): 214 s on 16 vCPUs (Intel Xeon).", "rev-vdW-DF2 points that relax a cluster, with the search for lower states (first steps chosen on PET-OMat-S v1.0.0, corrected to them), in the DFT code (112 atoms): 404 s on 16 vCPUs (Intel Xeon)."]}